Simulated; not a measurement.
{"series": "The Σ5 (001) twist boundary in diamond crystals", "what_changes": "the crystal", "about": "These values are gathered from the members' own records, and the series may have further members that aren't given here. A pair of members is compared in the methods that have both. The methods disagree on it if two put it in opposite orders, each by more than any stated margin, and it's otherwise too close to tell if one is within that margin. Signs are counted likewise. A percentage is null where the mean size is within the margin. Agreement between methods doesn't show that they're right.", "quantities": [{"quantity": "the boundary's energy, in J/m²", "methods_and_checks": [{"for": ["C"], "about": "DFT at 0 K in the DFT code, on the lowest form that a search with potentials found, but for any that was set aside. r²SCAN relaxed it, and HSE06 and PBEsol are single points, scaled to their own bulk volumes. The parted faces keep the boundary's repeat, or a small multiple of it, with no larger reconstruction, and may keep part of the boundary. A larger repeat or a further search may find a weaker cut. Our energies of semiconductors' boundaries have no lab check, as we found no usable measurement in Si or Ge."}, {"for": ["Ge", "Si"], "about": "DFT at 0 K in the DFT code, on the lowest form that a search with potentials found, but for any that was set aside. r²SCAN relaxed it, and HSE06 and PBEsol are single points, scaled to their own bulk volumes. The parted faces keep the boundary's repeat, with no larger reconstruction, and may keep part of the boundary. A larger repeat or a further search may find a weaker cut. Our energies of semiconductors' boundaries have no lab check, as we found no usable measurement in Si or Ge."}], "members": [{"member": "C", "r²SCAN": 4.887, "HSE06": 4.996, "PBEsol": 4.667}, {"member": "Ge", "r²SCAN": 0.716, "HSE06": 0.717, "PBEsol": 0.603}, {"member": "Si", "note": "On average its cut runs about 2 Å to one side of the boundary's plane, so one face may keep most or all of the boundary.", "r²SCAN": 0.833, "HSE06": 0.822, "PBEsol": 0.676}], "agreement": {"margin": 0.02, "all methods": {"on_each_member's_sign": {"agree": 3, "disagree": 0}, "on_each_pair's_order": {"agree": 3, "disagree": 0}}, "HSE06 against r²SCAN": {"on_each_member's_sign": {"agree": 3, "disagree": 0}, "on_each_pair's_order": {"agree": 3, "disagree": 0}, "mean_difference": 0.033, "mean_absolute_difference_as_percent_of_the_mean_size": 1.9, "mean_absolute_difference_in_changes_between_members_as_percent_of_their_mean_size": 2.9}, "PBEsol against r²SCAN": {"on_each_member's_sign": {"agree": 3, "disagree": 0}, "on_each_pair's_order": {"agree": 3, "disagree": 0}, "mean_difference": -0.163, "mean_absolute_difference_as_percent_of_the_mean_size": 7.6, "mean_absolute_difference_in_changes_between_members_as_percent_of_their_mean_size": 2.6}}}, {"quantity": "the work of separation, in J/m²", "methods_and_checks": [{"for": ["C"], "about": "DFT at 0 K in the DFT code, on the lowest form that a search with potentials found, but for any that was set aside. r²SCAN relaxed it, and HSE06 and PBEsol are single points, scaled to their own bulk volumes. The parted faces keep the boundary's repeat, or a small multiple of it, with no larger reconstruction, and may keep part of the boundary. A larger repeat or a further search may find a weaker cut. Our energies of semiconductors' boundaries have no lab check, as we found no usable measurement in Si or Ge."}, {"for": ["Ge", "Si"], "about": "DFT at 0 K in the DFT code, on the lowest form that a search with potentials found, but for any that was set aside. r²SCAN relaxed it, and HSE06 and PBEsol are single points, scaled to their own bulk volumes. The parted faces keep the boundary's repeat, with no larger reconstruction, and may keep part of the boundary. A larger repeat or a further search may find a weaker cut. Our energies of semiconductors' boundaries have no lab check, as we found no usable measurement in Si or Ge."}], "members": [{"member": "C", "r²SCAN": 6.66, "HSE06": 7.07, "PBEsol": 6.83}, {"member": "Ge", "r²SCAN": 1.61, "HSE06": 1.59, "PBEsol": 1.47}, {"member": "Si", "note": "On average its cut runs about 2 Å to one side of the boundary's plane, so one face may keep most or all of the boundary.", "r²SCAN": 2.68, "HSE06": 2.65, "PBEsol": 2.52}], "agreement": {"margin": 0.04, "all methods": {"on_each_member's_sign": {"agree": 3, "disagree": 0}, "on_each_pair's_order": {"agree": 3, "disagree": 0}}, "HSE06 against r²SCAN": {"on_each_member's_sign": {"agree": 3, "disagree": 0}, "on_each_pair's_order": {"agree": 3, "disagree": 0}, "mean_difference": 0.12, "mean_absolute_difference_as_percent_of_the_mean_size": 4.2, "mean_absolute_difference_in_changes_between_members_as_percent_of_their_mean_size": 8.7}, "PBEsol against r²SCAN": {"on_each_member's_sign": {"agree": 3, "disagree": 0}, "on_each_pair's_order": {"agree": 3, "disagree": 0}, "mean_difference": -0.0433, "mean_absolute_difference_as_percent_of_the_mean_size": 4.3, "mean_absolute_difference_in_changes_between_members_as_percent_of_their_mean_size": 6.5}}}, {"quantity": "the excess volume, in Å³/Å²", "methods_and_checks": [{"for": ["C"], "about": "DFT at 0 K in the DFT code, on the lowest form that a search with potentials found, but for any that was set aside. r²SCAN relaxed it, and HSE06 and PBEsol are single points, scaled to their own bulk volumes. The parted faces keep the boundary's repeat, or a small multiple of it, with no larger reconstruction, and may keep part of the boundary. A larger repeat or a further search may find a weaker cut. Our energies of semiconductors' boundaries have no lab check, as we found no usable measurement in Si or Ge."}, {"for": ["Ge", "Si"], "about": "DFT at 0 K in the DFT code, on the lowest form that a search with potentials found, but for any that was set aside. r²SCAN relaxed it, and HSE06 and PBEsol are single points, scaled to their own bulk volumes. The parted faces keep the boundary's repeat, with no larger reconstruction, and may keep part of the boundary. A larger repeat or a further search may find a weaker cut. Our energies of semiconductors' boundaries have no lab check, as we found no usable measurement in Si or Ge."}], "members": [{"member": "C", "r²SCAN": 0.33}, {"member": "Ge", "r²SCAN": 0.38}, {"member": "Si", "note": "On average its cut runs about 2 Å to one side of the boundary's plane, so one face may keep most or all of the boundary.", "r²SCAN": -0.2}]}]}